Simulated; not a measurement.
{"property": "segregation of a dopant, solute or vacancy to a planar fault", "host": "SiC", "host_structure": "zinc-blende", "fault": "intrinsic stacking fault on (1 1 1)", "guest": "interstitial Li, at a charge of +1", "series": ["Interstitials at the intrinsic stacking fault on (1 1 1) in zinc-blende SiC"], "definition": "A segregation energy is that of the cell with the guest at a site, less that with it at the reference, 11.6 Å from the fault's middle. A negative one means that the fault binds the guest. The cell has a uniform background of opposite charge, and no free carriers. The record is for this charge alone, which needn't be the stable one. The fault is polar: in r²SCAN an electron's potential energy steps by +0.244 eV across it, as the height rises towards the cation face. So a positive guest lies 0.244 eV higher anywhere below the fault, until free carriers screen the step. Its energies are shifted to count from the crystal on the other side, with the repeated cell's own field taken out. Every method takes r²SCAN's step, so they agree more than they otherwise would. ", "method": "r²SCAN in VASP 6.6.1, with plane waves and PAW, in a fixed periodic cell of 264 sites, in which the faults lie 28 Å apart and the guest 10.7 Å from its images. The learned potential PET-MAD, which knows no charge, relaxed 37 starts, in the empty spheres and bonds near the fault and far from it. r²SCAN relaxed every atom from 18 starts, among them the potential's lowest forms, shaken and without symmetry. It took the PAW files C, Si and Li_sv, and our own optimiser moved the atoms. Any Bader charges are critic2's, on VASP's grid, and any moments are within the PAW spheres. The plane waves had a cutoff of 520 eV, with Gaussian smearing of 0.01 eV, and energies are taken to zero width. The k-mesh was 2×2×1, shifted off Γ. Each final structure was run with and without spin, unless it had closed shells and a gap of over 0.4 eV, and the lower state kept. HSE06 and PBEsol repeated the main sites as single points on r²SCAN's structures, at 520 and 520 eV. The structures were scaled by 1.001 for PBEsol, which brings the pure host to that functional's own volume. HSE06 began from r²SCAN's spin, at the one k-point (¼, ¼, ¼) and with a coarser grid for the orbitals, and its energies add r²SCAN's change from those to its own mesh and grid. There is no spin–orbit coupling, and no vibration or temperature. Neighbours are listed out to 2.30 Å, or to 1.22 times the nearest one's distance if that is more. The clean fault's and the perfect crystal's values are from smaller cells, with their own meshes and cutoffs. VASP's warning BRMIX is harmless where it comes from starting a charged cell with neutral atoms' densities.", "known_errors": "No segregation energy has been checked against a measurement. Wider or longer cells moved ten guests' energies by 0.003 eV (3%) on average, and at most by 0.019. A search with about three times the starts, and harder shakes, changed one of 32 cases drawn at random by over 0.01 eV: an interstitial H, by 0.08. None of those guests had a lone pair. Any checks and tests that are quoted were made in another program, our DFT code, on like cells. On 33 cases in semiconductors, the two programs' segregation energies differed on average by 0.005 eV (2%) in r²SCAN and 0.004 (2%) in HSE06, and at most by 0.04 of 1.5 eV.", "segregation_energy_on_the_lowest_site_found_in_the_fault's_own_layers_eV": {"r2SCAN": 0.241, "HSE06": 0.258, "PBEsol": 0.232}, "agreement": "The methods agree on the sign. They span 0.026, or 11% of their mean size.", "lowest_site_near_the_fault": {"height_ang": 4.09, "segregation_energy_eV": {"r2SCAN": 0.002, "HSE06": 0.001, "PBEsol": 0.005}}, "sites": [{"height_ang": -1.11, "segregation_energy_eV": {"r2SCAN": 0.362}, "r2SCAN": {"neighbours_ang": "2 C at 1.946, 1 C at 1.952, 2 Si at 2.194, 1 Si at 2.199, 1 Si at 2.345, 2 Si at 2.351", "bader_charge_e": 0.8, "gap_on_a_mesh_that_misses_the_band_edges_eV": 2.11}}, {"height_ang": 1.42, "segregation_energy_eV": {"r2SCAN": 0.241, "HSE06": 0.258, "PBEsol": 0.232}, "r2SCAN": {"neighbours_ang": "3 C at 1.946, 3 Si at 2.198, 3 Si at 2.343", "bader_charge_e": 0.8, "gap_on_a_mesh_that_misses_the_band_edges_eV": 2.19}}, {"height_ang": 3.45, "segregation_energy_eV": {"r2SCAN": 1.408}, "r2SCAN": {"neighbours_ang": "3 Si at 2.037, 1 Si at 2.043, 3 C at 2.158, 3 C at 2.165", "bader_charge_e": 0.8, "gap_on_a_mesh_that_misses_the_band_edges_eV": 2.19}}, {"height_ang": -3.46, "segregation_energy_eV": {"r2SCAN": 0.234}, "r2SCAN": {"neighbours_ang": "4 C at 1.891, 6 Si at 2.266", "bader_charge_e": 0.8, "gap_on_a_mesh_that_misses_the_band_edges_eV": 2.0}}, {"height_ang": 4.09, "segregation_energy_eV": {"r2SCAN": 0.002, "HSE06": 0.001, "PBEsol": 0.005}, "r2SCAN": {"neighbours_ang": "3 C at 1.890, 1 C at 1.895, 6 Si at 2.265", "bader_charge_e": 0.8, "gap_on_a_mesh_that_misses_the_band_edges_eV": 2.17}}, {"height_ang": -4.09, "segregation_energy_eV": {"r2SCAN": 1.645}, "r2SCAN": {"neighbours_ang": "3 Si at 2.036, 1 Si at 2.047, 2 C at 2.151, 1 C at 2.160, 1 C at 2.165, 2 C at 2.173", "bader_charge_e": 0.8, "gap_on_a_mesh_that_misses_the_band_edges_eV": 1.98}}, {"height_ang": 11.63, "role": "the reference", "stands_at_eV": 0.0, "r2SCAN": {"neighbours_ang": "4 C at 1.891, 6 Si at 2.265", "bader_charge_e": 0.8, "gap_on_a_mesh_that_misses_the_band_edges_eV": 1.91}}, {"height_ang": -13.52, "segregation_energy_eV": {"r2SCAN": 0.245}, "r2SCAN": {"neighbours_ang": "4 C at 1.892, 6 Si at 2.265", "bader_charge_e": 0.8, "gap_on_a_mesh_that_misses_the_band_edges_eV": 1.86}}, {"height_ang": 13.53, "segregation_energy_eV": {"r2SCAN": 1.414}, "r2SCAN": {"neighbours_ang": "3 Si at 2.035, 1 Si at 2.046, 2 C at 2.153, 1 C at 2.160, 1 C at 2.166, 2 C at 2.173", "bader_charge_e": 0.8, "gap_on_a_mesh_that_misses_the_band_edges_eV": 1.87}}], "clean_fault_r2SCAN": {"energy_mJ_per_m2": 17.3, "expansion_along_the_normal_ang": 0.017, "volume_for_each_site_ang3": 10.32}, "perfect_crystal_r2SCAN": {"space_group": "F-43m (216)", "unstrained_cell_to_which_the_indices_refer": {"a_ang": 4.354, "b_ang": 4.354, "c_ang": 4.354, "alpha": 90.0, "beta": 90.0, "gamma": 90.0}, "bulk_modulus_at_fixed_shape_and_sites_GPa": 228, "unstrained_gap_on_its_own_denser_mesh_eV": 1.73}, "structures_r2SCAN": {"about": "The atoms are those nearest the guest, in Å from it, with z along the fault's normal.", "cell_ang": [[9.236, -5.333, 0.0], [0.0, 10.665, 0.0], [0.0, 0.0, 27.668]], "at_a_height_of_1.42_ang": ["Li 0.000 0.000 0.000", "C 1.543 -0.891 0.783", "C -1.543 -0.891 0.783", "C 0.000 1.781 0.783", "Si 1.616 -0.934 -1.161", "Si -1.616 -0.934 -1.161", "Si 0.000 1.866 -1.161", "Si 0.000 -1.833 1.459", "Si 1.587 0.916 1.460", "Si -1.588 0.916 1.460", "C 1.532 0.884 -1.724", "C -1.532 0.884 -1.724", "C 0.000 -1.770 -1.724"], "at_the_reference": ["Li 0.000 0.000 0.000", "C 0.000 0.000 -1.891", "C 0.000 1.782 0.633", "C 1.543 -0.891 0.633", "C -1.544 -0.892 0.633", "Si -1.599 -0.923 -1.309", "Si 0.000 1.847 -1.309", "Si 1.600 -0.923 -1.309", "Si -1.599 0.923 1.312", "Si 0.000 -1.847 1.312", "Si 1.600 0.923 1.312"]}, "run_times": ["r²SCAN relaxation of the perfect crystal, in VASP (2 atoms): 102 s on 16 vCPUs (AMD EPYC).", "r²SCAN relaxation of a fault, with single points of it and of the perfect crystal, in VASP, 2 runs (22 to 40 atoms): 481 to 1,114 s each on 32 vCPUs (AMD EPYC).", "a search of a guest's sites and forms on the learned potential PET-MAD (264 atoms): 304 s on 16 vCPUs (AMD EPYC).", "r²SCAN runs of the wide cell without a guest, in VASP, 2 runs (264 atoms): 759 to 3,918 s each on 32 vCPUs (AMD EPYC, Intel Xeon).", "r²SCAN relaxation and single point of a guest at one site, in VASP, 18 runs (265 atoms): 3,502 to 11,901 s each on 32 vCPUs (AMD EPYC, Intel Xeon).", "HSE06 single points on r²SCAN's structures, in VASP, 3 runs (265 atoms): 2,191 to 2,977 s each on 32 vCPUs (AMD EPYC).", "PBEsol search for the perfect crystal's volume, in VASP (2 atoms): 15 s on 16 vCPUs (AMD EPYC).", "PBEsol single points on r²SCAN's structures, in VASP, 3 runs (265 atoms): 308 to 390 s each on 32 vCPUs (AMD EPYC)."]}